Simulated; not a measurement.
{"formula": "Nb2O3", "space_group": "R-3", "property": "band gap", "method": {"name": "HSE06, without phonons or spin–orbit coupling, but for the values that name the coupling", "program": "dft"}, "notes": ["HSE06's band edges were sought on its k-mesh, at points where the ground state's bands lie at or near their edges, and where its own levels pointed to a narrower gap. So a place that symmetry doesn't fix is usually taken from those bands, and is only rough.", "Coordinates of k are in the reciprocal axes of the conventional cell."], "values": {"band_gap_eV": 0.49, "gap_type": "indirect", "valence_top_at": "Γ", "conduction_bottom_at": "near k = (0.03, 0.23, 0.6)", "least_direct_gap_eV": 0.62, "least_direct_gap_at": "near k = (0, 0.1, 0.2)", "band_gap_with_spin_orbit_eV": 0.49}, "structure": {"cell": {"a": 8.071, "c": 14.522}, "sites": [["Nb", "6c", 0, 0, 0.2218], ["Nb", "18f", 0.0204, 0.2087, 0.4226], ["O", "18f", 0.0228, 0.202, 0.6757], ["O", "18f", 0.0813, 0.2402, 0.1636]], "relaxed_in": "r²SCAN", "starting_structure": "a guess, made by putting other elements into another crystal's structure, and relaxing or resizing it with learned potentials"}, "ground_state": {"method": "r²SCAN", "program": "dft", "energy_above_hull_meV_per_atom": 0, "band_gap_eV": 0.25, "magnetic_order": "none"}, "notes_on_the_results": {"notes": ["Spin–orbit coupling doesn't change the gap in r²SCAN on this structure, and so is taken not to change HSE06's."], "on_the_method": {"known_error": "In our tests on 27 semiconductors to which it gave under 1 eV, HSE06 missed the measured gap by 0.2 eV on average."}}, "run_times": {"this_property": ["HSE06 single point with band energies, 2 runs (20 atoms, 4×4×4 k-mesh): 74 s (bands at 3 k-points) and 6.0 min (bands at 14 k-points) on 16 vCPUs (AMD EPYC).", "HSE06 single point (20 atoms, 4×4×4 k-mesh): 37 s on 16 vCPUs (AMD EPYC).", "r²SCAN+SOC single point with band energies (20 atoms, 4×4×4 k-mesh, with a search for the band edges): 5.2 min on 16 vCPUs (AMD EPYC).", "Together these used 3.5 vCPU-hours.", "Of these, the runs added for a study of the band edges with spin–orbit coupling used 83 vCPU-minutes."]}}